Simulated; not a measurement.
{"series": "Tensile strength of grain boundaries of Cu (fcc) with Ru", "what_changes": "the boundary, and with it the coverage", "about": "These values are gathered from the members' own records, and the series may have further members that aren't given here. A pair of members is compared in the methods that have both. The methods disagree on it if two put it in opposite orders, each by more than any stated margin, and it's otherwise too close to tell if one is within that margin. Signs are counted likewise. A percentage is null where the mean size is within the margin. Agreement between methods doesn't show that they're right.", "quantities": [{"quantity": "the ideal tensile strength, in GPa", "methods_and_checks": ["Plane-wave PAW DFT in VASP 6.6.1 (our patched build, which its runs name), at 0 K, without vibrations or spin–orbit coupling. A periodic bicrystal is stretched along its boundaries' normal, with its width held at the bulk's and no shear strain, and its atoms are relaxed at each step. The strength is the highest normal stress on that path. r²SCAN, PBEsol and RPBE each have a path of their own, on their own lattice and with their own random shaking. The cell is too small for a crack or a dislocation to start locally, so this is an ideal strength, far above a real one. In our tests, other shaking and a finer k-mesh changed 15 strengths of six boundaries by a median 2%, but one by over 10% (Cu with Bi), and moved Cu's stresses before the peak by up to 9% of its strength, and Al's by about 5%. Merely rerunning an Ir boundary that rearranges changed its strength by up to 12%. Doubling the cell's narrow side lowered the strength of Mo's Σ5 (310) by 11%, and made the Σ3 (111) of Mo and W give way sooner too, but didn't change that of NiAl's Σ5 (310). A second code, our DFT code, with the unstretched cell's height and shear relaxed, gave seven r²SCAN strengths from 5% lower to 0.5% higher. This sort passed its lab check, of the sign of a guest's effect in metals, but with no margin. By the median of two or three boundaries, r²SCAN had the right sign for 36 of 37 pairs of guest and metal that mechanical tests find embrittled, and for 4 of 6 that they find strengthened. Three of those six changes are within 2% of zero, and it wrongly has Th weaken Ir by about 30%. Two more pairs had too few values. Most of the measurements are loose, and the strengths' sizes are unchecked."], "members": [{"member": "Σ5 (210)[001] symmetric tilt boundary, at 7.0 atoms per nm²", "r²SCAN": 22.3, "PBEsol": 23.3, "RPBE": 17.0}, {"member": "Σ5 (310)[001] symmetric tilt boundary, at 4.9 atoms per nm²", "r²SCAN": 18.7, "PBEsol": 21.5, "RPBE": 14.1}], "agreement": {"margin": 1.2, "all methods": {"on_each_member's_sign": {"agree": 2, "disagree": 0}, "on_each_pair's_order": {"agree": 1, "disagree": 0}}, "PBEsol against r²SCAN": {"on_each_member's_sign": {"agree": 2, "disagree": 0}, "on_each_pair's_order": {"agree": 1, "disagree": 0}, "mean_difference": 1.9, "mean_absolute_difference_as_percent_of_the_mean_size": 9.3, "mean_absolute_difference_in_changes_between_members_as_percent_of_their_mean_size": 50.0}, "RPBE against r²SCAN": {"on_each_member's_sign": {"agree": 2, "disagree": 0}, "on_each_pair's_order": {"agree": 1, "disagree": 0}, "mean_difference": -4.95, "mean_absolute_difference_as_percent_of_the_mean_size": 24.1, "mean_absolute_difference_in_changes_between_members_as_percent_of_their_mean_size": 19.4}}}, {"quantity": "its change from that of the clean boundary, in per cent", "methods_and_checks": ["Plane-wave PAW DFT in VASP 6.6.1 (our patched build, which its runs name), at 0 K, without vibrations or spin–orbit coupling. A periodic bicrystal is stretched along its boundaries' normal, with its width held at the bulk's and no shear strain, and its atoms are relaxed at each step. The strength is the highest normal stress on that path. r²SCAN, PBEsol and RPBE each have a path of their own, on their own lattice and with their own random shaking. The cell is too small for a crack or a dislocation to start locally, so this is an ideal strength, far above a real one. In our tests, other shaking and a finer k-mesh changed 15 strengths of six boundaries by a median 2%, but one by over 10% (Cu with Bi), and moved Cu's stresses before the peak by up to 9% of its strength, and Al's by about 5%. Merely rerunning an Ir boundary that rearranges changed its strength by up to 12%. Doubling the cell's narrow side lowered the strength of Mo's Σ5 (310) by 11%, and made the Σ3 (111) of Mo and W give way sooner too, but didn't change that of NiAl's Σ5 (310). A second code, our DFT code, with the unstretched cell's height and shear relaxed, gave seven r²SCAN strengths from 5% lower to 0.5% higher. This sort passed its lab check, of the sign of a guest's effect in metals, but with no margin. By the median of two or three boundaries, r²SCAN had the right sign for 36 of 37 pairs of guest and metal that mechanical tests find embrittled, and for 4 of 6 that they find strengthened. Three of those six changes are within 2% of zero, and it wrongly has Th weaken Ir by about 30%. Two more pairs had too few values. Most of the measurements are loose, and the strengths' sizes are unchecked."], "members": [{"member": "Σ5 (210)[001] symmetric tilt boundary, at 7.0 atoms per nm²", "r²SCAN": 16.2, "PBEsol": 9.2, "RPBE": 14.9}, {"member": "Σ5 (310)[001] symmetric tilt boundary, at 4.9 atoms per nm²", "r²SCAN": 6.7, "PBEsol": 16.1, "RPBE": 10.3}], "agreement": {"margin": 10.0, "all methods": {"on_each_member's_sign": {"agree": 0, "disagree": 0, "too_close_to_tell": 2}, "on_each_pair's_order": {"agree": 0, "disagree": 0, "too_close_to_tell": 1}}, "PBEsol against r²SCAN": {"on_each_member's_sign": {"agree": 0, "disagree": 0, "too_close_to_tell": 2}, "on_each_pair's_order": {"agree": 0, "disagree": 0, "too_close_to_tell": 1}, "mean_difference": 1.2, "mean_absolute_difference_as_percent_of_the_mean_size": 71.6, "mean_absolute_difference_in_changes_between_members_as_percent_of_their_mean_size": null}, "RPBE against r²SCAN": {"on_each_member's_sign": {"agree": 1, "disagree": 0, "too_close_to_tell": 1}, "on_each_pair's_order": {"agree": 0, "disagree": 0, "too_close_to_tell": 1}, "mean_difference": 1.15, "mean_absolute_difference_as_percent_of_the_mean_size": 21.4, "mean_absolute_difference_in_changes_between_members_as_percent_of_their_mean_size": null}}}]}